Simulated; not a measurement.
{"formula": "Zn4MnS5", "space_group": "Cm", "property": "magnetic ground state among collinear orders", "method": {"name": "r²SCAN", "program": "dft", "known_error": "On insulators without a U in our tests, it told rightly whether a magnet has a net moment or is an antiferromagnet in 124 of 135, missed measured ordered moments by 0.4 μB on average, and gave an order to 9 of 22 that really have none. Its competing phases and elements may have used any of our builds. Put on one zero, their energies agreed within 0.13 meV per atom in nine of ten, but about one magnetic run in fifty ended in another state."}, "notes": ["The moments are spins alone, and a site's is that within a sphere whose radius is about 0.4 of its atom's shortest bond."], "caution": "Some of these results are doubtful; see the notes after them.", "structure": {"cell": {"a": 12.731, "b": 3.821, "c": 9.411, "beta": 119.36}, "sites": [["Zn", "2a", 0, 0, 0], ["Zn", "2a", 0.1998, 0, 0.7963], ["Zn", "2a", 0.403, 0, 0.606], ["Zn", "2a", 0.6042, 0, 0.4028], ["Mn", "2a", 0.8016, 0, 0.2006], ["S", "2a", 0.0068, 0, 0.2525], ["S", "2a", 0.1969, 0, 0.0427], ["S", "2a", 0.4002, 0, 0.8524], ["S", "2a", 0.6003, 0, 0.6488], ["S", "2a", 0.804, 0, 0.4582]], "relaxed_in": "r²SCAN", "starting_structure": "a guess, made by putting other elements into another crystal's structure, and relaxing or resizing it with learned potentials"}, "values": {"magnetic_order": "antiferromagnetic", "kind_of_order_is_decided_in_this_method": true, "net_moment_μB_per_formula_unit": 0.0, "site_moments_μB": {"Mn": [4.14, -4.14]}, "list_of_orders": [{"order": "the ground state's order (spins opposed in all of the Mn–Mn pairs at 3.83 Å, half at 6.65 Å and half at 8.60 Å)", "energy_meV_per_magnetic_atom": -60}, {"order": "spins opposed in none of the Mn–Mn pairs at 3.83 Å, all at 6.65 Å and all at 8.60 Å", "energy_meV_per_magnetic_atom": -0.8}, {"order": "spins opposed in none of the Mn–Mn pairs at 3.83 Å, all at 6.65 Å and none at 8.60 Å", "energy_meV_per_magnetic_atom": -0.7}, {"order": "spins opposed in none of the Mn–Mn pairs at 3.83 Å, none at 6.65 Å and all at 8.60 Å", "energy_meV_per_magnetic_atom": -0.1}, {"order": "parallel spins", "energy_meV_per_magnetic_atom": 0}]}, "ground_state": {"method": "r²SCAN", "program": "dft", "energy_above_hull_meV_per_atom": 9}, "notes_on_the_results": {"notes": ["By their coarse meshes of k-points, the list's energies can be several meV off.", "Spins are opposed in all of the Mn–Mn pairs at 3.82 Å. The spins form alternating (1 1 −1) layers, 3.5 Å apart.", "This is the lowest state found from five collinear starts. The list's distances and energies, per Mn, are from rougher runs with fewer k-points, on the structure relaxed from parallel spins. With the two compared states relaxed and with the full k-points, this state lies 64 meV per Mn below parallel spins.", "Without a U, the gap in r²SCAN of a compound with moments on an open d shell can be several times too narrow."]}}